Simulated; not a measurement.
{"subject": "Segregation of Ti to the Σ3 (112)[1-10] symmetric tilt boundary of Cu (fcc)", "series": ["Guests at the Σ3 (112)[1-10] symmetric tilt boundary of Cu (fcc), in which the guest changes", "Ti at the grain boundaries of Cu (fcc), in which the boundary changes", "Ti at the Σ3 (112)[1-10] symmetric tilt boundary of fcc metals, in which the host changes"], "method": "Plane-wave PAW r²SCAN, at a cutoff of 450 eV, with no spin–orbit coupling, zero-point energy or entropy. The periodic cell has 232 sites and one guest for every 0.63 nm² of the boundary, 8.0 Å from its images. Its size is fixed, and its second boundary, whose atoms are held, is 21.3 Å away. The learned potential PET-MAD proposed forms at the boundary from 25 starts. r²SCAN relaxed 7 of those forms, mostly the likeliest to be lowest. The perfect crystal, in a cell of 108 sites, was searched likewise. The starts had the guest both on sites and in holes, and an atom that it replaces goes to the perfect crystal. A guest beside a vacancy wasn't tried, and a large one may lie lower there. Relaxations ran to 0.015 eV/Å, looser than the program's default, on 6 k-points with a Gaussian smearing of 0.25 eV. Each energy is a single point on 21 k-points, at a smearing of 0.15 eV, with a search for lower electronic states, extrapolated to no smearing. In those the program solves a few k-points and interpolates to the rest, which isn't its default, and the search's trials take a coarser mesh. The other cells' meshes are about as dense. The other methods are such single points on r²SCAN's lowest structures, scaled to their own volume of Cu: PBEsol (360 eV, lengths × 0.9964) and RPBE (360 eV, lengths × 1.0269). Neighbours are an element's atoms up to 1.25 times as far as its nearest. A segregation energy is a form's energy less that of the guest's lowest form in the perfect crystal, so a negative one means that the boundary binds it. Whether the guest would dissolve or precipitate isn't tested.", "known_errors": "In our tests on 14 cases in metals, twice the area moved the lowest segregation energy by 0.04 eV on average (6% of the mean size, and at most 0.20 eV), and the change in the work of separation by 0.05 eV on average (5% of the mean size, and at most 0.39 eV). Harder searches on other potentials found a form over 0.05 eV lower, in the bulk or at the boundary, in none of 40 random cases, and on the faces in 1 of 40.", "lab_check": "This sort missed its lab check, of segregation energies in metals. Differences between guests' enthalpies in one metal were off by 0.43 eV, or 139% of their measured size. The median of three of our higher-energy boundaries stood for a polycrystal. Ours is the lowest site's energy at 0 K, while a measurement is made hot, and averages over many sites.", "clean_boundary": {"method": "r²SCAN", "crystal": "fcc", "sigma": 3, "disorientation_deg": 60.0, "energy_J_m2": 0.657, "excess_volume_A": 0.1, "work_of_separation_J_m2": 2.94, "roomiest_hole_radius_A": 1.91, "roomiest_hole_radius_in_the_bulk_A": 1.79, "repeat_in_coincidence_cells": 1, "found_by": "A search of 1,000 trials on interatomic potentials, ranked by the learned PET-MAD, varied the grains' slide, the boundary's number of atoms and its repeat, at the crystal's composition. r²SCAN relaxed the lowest candidates, and this is the lowest of those that ended soundly, or the simplest that ties with it."}, "in_the_perfect_crystal": [{"form": "in place of Cu", "r²SCAN": {"site_without_the_guest": {"neighbours": "12 Cu at a mean 2.53 Å", "Voronoi_volume_A3": 11.4}, "guest_to_neighbours_A": {"Cu": [2.57, 2.57, 2.57, 2.57, 2.57, 2.57, 2.57, 2.57, 2.57, 2.57, 2.57, 2.57]}, "guest_Voronoi_volume_A3": 12.0, "largest_move_of_the_host_A": 0.04, "guest_Bader_charge_e": 1.39, "guest_Hirshfeld_moment_muB": 0.0}, "PBEsol": {"guest_Hirshfeld_moment_muB": 0.0}, "RPBE": {"guest_Hirshfeld_moment_muB": 0.0}}], "at_the_boundary": [{"form": "in place of Cu, 0.9 Å from the plane", "such_places_per_nm2": 6.39, "r²SCAN": {"site_without_the_guest": {"neighbours": "12 Cu at a mean 2.58 Å", "Voronoi_volume_A3": 12.0}, "guest_to_neighbours_A": {"Cu": [2.51, 2.55, 2.55, 2.57, 2.58, 2.6, 2.6, 2.63, 2.81, 2.82, 2.88, 2.89, 2.99]}, "guest_Voronoi_volume_A3": 13.2, "largest_move_of_the_host_A": 0.32, "guest_Bader_charge_e": 1.42, "guest_Hirshfeld_moment_muB": 0.0, "segregation_energy_eV": -0.21}, "PBEsol": {"guest_Hirshfeld_moment_muB": 0.0}, "RPBE": {"guest_Hirshfeld_moment_muB": 0.0}}, {"form": "in place of Cu, 1.6 Å from the plane (the roomiest site)", "such_places_per_nm2": 6.39, "r²SCAN": {"site_without_the_guest": {"neighbours": "13 Cu at a mean 2.60 Å", "Voronoi_volume_A3": 12.1}, "guest_to_neighbours_A": {"Cu": [2.55, 2.55, 2.56, 2.56, 2.61, 2.61, 2.65, 2.65, 2.68, 2.68, 2.68, 2.76, 2.76]}, "guest_Voronoi_volume_A3": 12.6, "largest_move_of_the_host_A": 0.13, "guest_Bader_charge_e": 1.41, "guest_Hirshfeld_moment_muB": 0.0, "segregation_energy_eV": -0.19}}, {"form": "in place of Cu, 3.2 Å from the plane", "such_places_per_nm2": 6.39, "r²SCAN": {"site_without_the_guest": {"neighbours": "13 Cu at a mean 2.61 Å", "Voronoi_volume_A3": 12.0}, "guest_to_neighbours_A": {"Cu": [2.51, 2.52, 2.53, 2.56, 2.57, 2.6, 2.6, 2.72, 2.72, 2.75, 2.75, 2.82, 2.85]}, "guest_Voronoi_volume_A3": 12.7, "largest_move_of_the_host_A": 0.13, "guest_Bader_charge_e": 1.41, "guest_Hirshfeld_moment_muB": 0.0, "segregation_energy_eV": -0.16}}, {"form": "in place of Cu, on the plane", "such_places_per_nm2": 6.39, "r²SCAN": {"site_without_the_guest": {"neighbours": "11 Cu at a mean 2.51 Å", "Voronoi_volume_A3": 11.7}, "guest_to_neighbours_A": {"Cu": [2.47, 2.54, 2.56, 2.56, 2.57, 2.57, 2.58, 2.59, 2.59, 2.61, 2.61]}, "guest_Voronoi_volume_A3": 12.6, "largest_move_of_the_host_A": 0.16, "guest_Bader_charge_e": 1.39, "guest_Hirshfeld_moment_muB": 0.0, "segregation_energy_eV": -0.01}}, {"form": "in place of Cu, 2.5 Å from the plane", "such_places_per_nm2": 6.39, "r²SCAN": {"site_without_the_guest": {"neighbours": "11 Cu at a mean 2.51 Å", "Voronoi_volume_A3": 11.7}, "guest_to_neighbours_A": {"Cu": [2.46, 2.52, 2.54, 2.58, 2.58, 2.59, 2.59, 2.6, 2.6, 2.61, 2.61]}, "guest_Voronoi_volume_A3": 12.6, "largest_move_of_the_host_A": 0.17, "guest_Bader_charge_e": 1.39, "guest_Hirshfeld_moment_muB": 0.0, "segregation_energy_eV": 0.03}}, {"form": "in place of Cu, 3.2 Å from the plane", "such_places_per_nm2": 6.39, "r²SCAN": {"site_without_the_guest": {"neighbours": "12 Cu at a mean 2.52 Å", "Voronoi_volume_A3": 11.3}, "guest_to_neighbours_A": {"Cu": [2.53, 2.53, 2.54, 2.54, 2.56, 2.56, 2.56, 2.56, 2.58, 2.59, 2.59, 2.68]}, "guest_Voronoi_volume_A3": 12.0, "largest_move_of_the_host_A": 0.18, "guest_Bader_charge_e": 1.38, "guest_Hirshfeld_moment_muB": 0.0, "segregation_energy_eV": 0.11}}, {"form": "in place of Cu, 0.9 Å from the plane (the tightest site)", "such_places_per_nm2": 6.39, "r²SCAN": {"site_without_the_guest": {"neighbours": "12 Cu at a mean 2.51 Å", "Voronoi_volume_A3": 11.0}, "guest_to_neighbours_A": {"Cu": [2.5, 2.5, 2.52, 2.52, 2.54, 2.54, 2.55, 2.56, 2.56, 2.57, 2.57, 2.71]}, "guest_Voronoi_volume_A3": 11.8, "largest_move_of_the_host_A": 0.34, "guest_Bader_charge_e": 1.38, "guest_Hirshfeld_moment_muB": 0.0, "segregation_energy_eV": 0.33}}], "lowest_form": {"segregation_energy_eV": {"r²SCAN": -0.21, "PBEsol": -0.18, "RPBE": -0.16}, "agreement": "The methods agree on the sign. In r²SCAN, PBEsol and RPBE the boundary binds the guest. They span 0.05 eV, or 24% of the largest."}, "cohesion": {"method": "The cell is parted at the weakest cut that was found for the clean boundary (others may be as weak) by 13 Å of vacuum, with a dipole correction, and relaxed. The change in the work of separation is the guest's energy on the faces less that in its lowest form at the boundary (Rice and Wang's measure), so a positive one strengthens it and a negative one embrittles it. This is ideal brittle parting, with no plasticity, and it matters only as far as the guest gathers there. r²SCAN relaxed 3 of the potential's forms on the faces.", "lab_check": "This sort passed its lab check, of the sign of a guest's effect on cohesion in metals. Most of those measurements are loose, and the size of the change is unchecked.", "with_the_guest_in_its_lowest_form_on_or_just_under_either_face": {"form": "in place of Cu, 1.9 Å beneath the outermost plane of a face", "r²SCAN": {"site_without_the_guest": {"neighbours": "12 Cu at a mean 2.52 Å", "Voronoi_volume_A3": 11.2}, "guest_to_neighbours_A": {"Cu": [2.47, 2.47, 2.55, 2.55, 2.55, 2.59, 2.59, 2.59, 2.6, 2.6, 2.61, 2.61]}, "guest_Voronoi_volume_A3": 11.9, "largest_move_of_the_host_A": 0.17, "guest_Bader_charge_e": 1.39, "guest_Hirshfeld_moment_muB": 0.0, "change_in_work_function_eV": -0.11, "segregation_energy_eV": -0.11}, "PBEsol": {"guest_Hirshfeld_moment_muB": 0.0}, "RPBE": {"guest_Hirshfeld_moment_muB": 0.0}, "change_in_work_of_separation_eV_per_guest": {"r²SCAN": 0.1, "PBEsol": 0.07, "RPBE": 0.05}, "at_this_coverage": {"r²SCAN": {"J_m2": 0.03, "percent_of_the_clean_work": 0.9}}, "agreement": "In r²SCAN and PBEsol it raises the work of separation of the boundary. In RPBE the value is within 0.05 eV of zero. They span 0.05 eV, or 50% of the largest."}, "with_the_guest_left_where_that_cut_finds_it": {"form": "in place of Cu, 1.0 Å beneath the outermost plane of a face, though open to the vacuum", "r²SCAN": {"site_without_the_guest": {"neighbours": "10 Cu at a mean 2.53 Å", "Voronoi_volume_A3": 14.7}, "guest_to_neighbours_A": {"Cu": [2.52, 2.57, 2.57, 2.58, 2.58, 2.61, 2.62, 2.72, 2.75, 2.75]}, "largest_move_of_the_host_A": 0.23, "guest_Bader_charge_e": 1.34, "guest_Hirshfeld_moment_muB": 0.74, "change_in_work_function_eV": 0.05, "segregation_energy_eV": 0.12}, "PBEsol": {"guest_Hirshfeld_moment_muB": 0.0}, "RPBE": {"guest_Hirshfeld_moment_muB": 0.33}, "change_in_work_of_separation_eV_per_guest": {"r²SCAN": 0.32, "PBEsol": 0.33, "RPBE": 0.4}, "at_this_coverage": {"r²SCAN": {"J_m2": 0.08, "percent_of_the_clean_work": 2.8}}, "agreement": "The methods agree on the sign. In r²SCAN, PBEsol and RPBE it raises the work of this parting, which isn't the easiest. They span 0.08 eV, or 20% of the largest."}}, "structure": {"about": "The lowest form at the boundary, relaxed in r²SCAN, in Å, from the guest outwards. The boundary is normal to z.", "cell": [[5.057, 6.193, 0.0], [-5.057, 6.193, 0.0], [0.0, 0.0, 42.538]], "atoms": "Ti 0.00 0.00 0.00; Cu 0.01 2.25 -1.10; Cu -1.28 -2.20 -0.08; Cu 1.29 -2.20 -0.08; Cu -2.56 -0.07 0.25; Cu 2.56 -0.07 0.25; Cu -1.27 1.93 1.18; Cu 1.28 1.93 1.18; Cu 0.00 -1.63 -2.07; Cu -1.26 -0.15 2.51; Cu 1.26 -0.15 2.52; Cu -1.23 0.55 -2.55; Cu 1.24 0.55 -2.55; Cu 0.00 -2.23 1.99; Cu -2.49 2.07 -1.01; Cu 2.50 2.07 -1.01; Cu -2.51 -1.51 -2.02; Cu 2.52 -1.51 -2.02; Cu 0.00 1.87 3.36; Cu -2.51 -2.21 2.01; Cu 2.52 -2.21 2.01; Cu 0.00 -4.06 -1.05; Cu -1.26 4.05 -0.07; Cu 1.26 4.05 -0.07; Cu 0.00 2.61 -3.46; Cu 0.00 3.97 2.00; Cu -3.80 -0.17 2.54; Cu 3.81 -0.17 2.54; Cu -3.78 0.57 -2.55; Cu 3.79 0.57 -2.55; Cu -2.53 1.87 3.36; Cu 2.54 1.87 3.36; Cu -1.26 -1.52 -4.17; Cu 1.27 -1.52 -4.17; Cu -1.25 -4.30 1.18; Cu 1.26 -4.30 1.18; Cu 0.01 -0.20 4.76; Cu 0.01 0.55 -4.82; Cu -1.26 -2.26 4.12; Cu 1.27 -2.26 4.12; Cu -2.52 2.61 -3.40; Cu 2.53 2.61 -3.40; Cu 0.00 -3.63 -3.46; Cu 0.00 4.68 -2.04; Cu -2.52 -0.20 4.77; Cu 2.54 -0.20 4.77; Cu -2.52 0.55 -4.80; Cu 2.53 0.55 -4.80; Cu 0.00 -4.33 3.37; Cu -3.78 -1.51 -4.15; Cu 3.79 -1.51 -4.15; Cu -1.26 3.93 4.12; Cu 1.27 3.93 4.12; Cu -1.25 1.85 5.54; Cu 1.27 1.85 5.54; Cu 0.00 6.16 0.13; Cu -1.26 2.61 -5.60; Cu 1.28 2.61 -5.60; Cu 0.01 -1.51 -6.33; Cu 0.01 -2.28 6.28; Cu -1.26 -3.58 -5.60; Cu 1.27 -3.58 -5.60; Cu -2.52 -1.51 -6.33; Cu 2.54 -1.51 -6.33; Cu -1.25 -0.23 6.97; Cu 1.27 -0.23 6.97; Cu -2.52 -2.28 6.28; Cu 2.54 -2.28 6.28; Cu -1.26 0.55 -7.02; Cu -1.26 -4.35 5.55; Cu 1.27 0.55 -7.02; Cu 1.27 -4.35 5.55; Cu 0.01 3.91 6.28; Cu 0.01 -5.66 -4.82; Cu 0.01 5.99 4.77; Cu 0.01 4.67 -6.32; Cu 0.01 1.82 7.73; Cu -3.79 -0.23 6.98; Cu 3.80 -0.23 6.98; Cu -3.79 0.55 -7.02; Cu 3.80 0.55 -7.02; Cu 0.01 2.62 -7.79; Cu -2.52 1.83 7.72; Cu 2.54 1.83 7.72; Cu 0.01 -3.58 -7.78; Cu -2.52 2.62 -7.78; Cu 2.54 2.62 -7.78; Cu -1.25 -1.51 -8.50; Cu 1.27 -1.51 -8.50; Cu -1.25 -2.31 8.45; Cu 1.27 -2.31 8.45; Cu 0.01 -4.37 7.72; Cu 0.01 -0.25 9.16; Cu 0.01 0.56 -9.22; Cu -1.25 3.88 8.45; Cu 1.27 3.88 8.45; Cu -3.78 -1.51 -8.50; Cu 3.80 -1.51 -8.50; Cu -2.52 -0.25 9.16; Cu 2.54 -0.25 9.16; Cu -2.52 0.56 -9.22; Cu 2.54 0.56 -9.22; Cu -1.25 1.80 9.91; Cu 1.28 1.80 9.91; Cu -1.25 2.62 -9.97; Cu 1.28 2.62 -9.97; Cu -1.25 -3.57 -9.97; Cu 1.28 -3.57 -9.97; Cu 0.01 -1.51 -10.68; Cu 0.01 -5.64 -9.22; Cu 0.01 -2.33 10.64; Cu -1.25 -4.39 9.91; Cu 1.27 -4.39 9.91; Cu 0.01 5.94 9.17; Cu -2.52 -1.51 -10.68; Cu 2.54 -1.51 -10.68; Cu -2.52 -2.33 10.63; Cu 2.54 -2.33 10.63; Cu 0.01 3.86 10.63; Cu -1.25 -0.27 11.35; Cu 1.28 -0.27 11.35; Cu -1.25 0.56 -11.41; Cu 1.28 0.56 -11.41; Cu 0.01 4.69 -10.68; Cu -3.78 -0.27 11.35; Cu 3.80 -0.27 11.35; Cu -3.78 0.56 -11.41; Cu 3.80 0.56 -11.41; Cu 0.01 1.78 12.10; Cu 0.01 2.63 -12.16; Cu -2.52 1.78 12.10; Cu 2.54 1.78 12.10; Cu 0.01 -3.57 -12.16; Cu -2.52 2.63 -12.16; Cu 2.54 2.63 -12.16; Cu 0.01 -4.41 12.10; Cu -1.25 -1.50 -12.86; Cu 1.28 -1.50 -12.86; Cu -1.25 -2.36 12.81; Cu 1.28 -2.36 12.81; Cu -1.25 3.84 12.81; Cu 1.28 3.84 12.81; Cu -3.78 -1.50 -12.86; Cu 3.81 -1.50 -12.86; Cu 0.02 -0.30 13.52; Cu 0.02 0.57 -13.59; Cu -2.51 -0.30 13.52; Cu 2.54 -0.30 13.52; Cu -2.51 0.57 -13.59; Cu 2.54 0.57 -13.59; Cu -1.25 1.76 14.30; Cu 1.28 1.76 14.30; Cu -1.25 2.63 -14.37; Cu 1.28 2.63 -14.37; Cu 0.02 -5.63 -13.59; Cu 0.01 5.90 13.52; Cu -1.25 -3.57 -14.37; Cu 1.28 -3.57 -14.37; Cu -1.25 -4.43 14.30; Cu 1.28 -4.43 14.30; Cu 0.02 -1.50 -15.02; Cu 0.02 -2.38 14.98; Cu -2.51 -1.50 -15.02; Cu 2.55 -1.50 -15.02; Cu -2.51 -2.38 14.98; Cu 2.55 -2.38 14.98; Cu 0.02 3.81 14.98; Cu 0.02 4.69 -15.02; Cu -1.25 -0.32 15.69; Cu 1.28 -0.32 15.69; Cu -1.25 0.57 -15.78; Cu 1.28 0.57 -15.78; Cu -3.78 -0.32 15.69; Cu 3.81 -0.32 15.69; Cu -3.77 0.57 -15.78; Cu 3.81 0.57 -15.78; Cu 0.02 1.73 16.52; Cu -2.51 1.73 16.52; Cu 2.55 1.73 16.52; Cu 0.02 2.61 -16.61; Cu 0.02 -3.58 -16.61; Cu -2.51 2.61 -16.61; Cu 2.55 2.61 -16.61; Cu 0.02 -4.46 16.52; Cu -1.24 -1.51 -17.15; Cu 1.28 -1.51 -17.15; Cu -1.25 -2.41 17.14; Cu 1.28 -2.41 17.14; Cu -1.25 3.78 17.14; Cu 1.28 3.78 17.14; Cu -3.77 -1.51 -17.15; Cu 3.81 -1.51 -17.15; Cu 0.02 -0.34 17.85; Cu 0.02 0.55 -17.96; Cu -2.51 -0.34 17.85; Cu 2.55 -0.34 17.85; Cu -2.51 0.55 -17.96; Cu 2.55 0.55 -17.96; Cu 0.02 5.85 17.85; Cu 0.02 -5.65 -17.96; Cu -1.25 1.67 18.81; Cu 1.28 1.67 18.81; Cu -1.24 2.52 -18.92; Cu 1.29 2.52 -18.92; Cu 0.02 -1.59 -19.22; Cu -1.24 -3.67 -18.92; Cu 1.29 -3.67 -18.92; Cu -1.25 -4.52 18.81; Cu 1.28 -4.52 18.81; Cu 0.02 -2.39 19.26; Cu -2.51 -1.59 -19.22; Cu 2.55 -1.59 -19.22; Cu -2.51 -2.39 19.26; Cu 2.55 -2.39 19.26; Cu 0.02 3.80 19.26; Cu 0.02 4.61 -19.22; Cu -1.24 0.37 -20.15; Cu 1.28 0.37 -20.15; Cu 0.02 -0.03 20.23; Cu -2.51 -0.03 20.23; Cu 2.55 -0.03 20.23; Cu -3.77 0.37 -20.15; Cu 3.81 0.37 -20.15; Cu 0.02 6.16 20.23; Cu 0.02 2.20 21.24; Cu -1.25 -1.89 -21.25; Cu 1.28 -1.89 -21.25; Cu -2.51 2.20 21.24; Cu 2.55 2.20 21.24; Cu 0.02 -4.00 21.24; Cu -1.25 4.30 -21.25; Cu 1.28 4.30 -21.25"}, "run_times": ["relaxations with the learned potential PET-MAD, which propose the guest's sites, 3 runs (108 to 232 atoms): 96 to 463 s each on 16 vCPUs (AMD EPYC).", "r²SCAN relaxation, 4 runs (108 to 109 atoms): 95 to 452 s each on 8 vCPUs (AMD EPYC).", "r²SCAN single point, with a search for lower electronic states, in the DFT code, 2 runs (108 atoms): 354 to 633 s each on 16 vCPUs (AMD EPYC).", "PBEsol stresses of the perfect crystal, for its lattice, in the DFT code (1 atoms): 4 s on 16 vCPUs (AMD EPYC).", "PBEsol single point, with a search for lower electronic states, in the DFT code, 2 runs (108 atoms): 319 to 601 s each on 8 vCPUs (AMD EPYC).", "RPBE stresses of the perfect crystal, for its lattice, in the DFT code (1 atoms): 5 s on 16 vCPUs (AMD EPYC).", "RPBE single point, with a search for lower electronic states, in the DFT code, 2 runs (108 atoms): 466 to 1,300 s each on 8 vCPUs (AMD EPYC).", "r²SCAN relaxation, 2 runs (232 atoms): 412 to 437 s each on 16 vCPUs (AMD EPYC).", "r²SCAN relaxation, 7 runs (232 atoms): 658 to 1,066 s each on 32 vCPUs (AMD EPYC, Intel Xeon).", "r²SCAN single point, with a search for lower electronic states, in the DFT code, 12 runs (232 atoms): 64 to 165 s each on one H200.", "PBEsol single point, with a search for lower electronic states, in the DFT code, 4 runs (232 atoms): 39 to 63 s each on one H200.", "RPBE single point, with a search for lower electronic states, in the DFT code, 5 runs (232 atoms): 42 to 106 s each on one H200.", "r²SCAN relaxation, 5 runs (232 atoms): 22 to 46 s each on one H200.", "PBEsol single point, with a search for lower electronic states, in the DFT code (232 atoms): 60 s on one H100."]}